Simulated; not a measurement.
{"film": "PtAl2", "about": "The clean faces of a conductor for atomic layer deposition.", "method": "Plane-wave PAW DFT, with no Hubbard U or spin–orbit coupling. rev-vdW-DF2 made the structures, and the other functionals are single points on those. Each energy had a search for lower electronic states, and is extrapolated to no smearing. optB88-vdW is close kin to rev-vdW-DF2, so their agreement shows little, and RPBE has no dispersion, which leaves layered and molecular crystals strained or unbound. Each slab is at least 12 Å thick, with the same ending on both sides and its middle held, and was shaken and relaxed in the face's smallest cell, so no larger reconstruction was searched. optB88-vdW and RPBE have spin on a slab only where rev-vdW-DF2 found a moment. Only up to nine faces with the smallest cells were tried, and none whose two sides can't be alike. Surface energies are at the middle of the range of chemical potentials, whose limits are where the film lies beside its neighbours among the solids that were calculated, by each functional's static energies. The indices are those of a cell with sides of 5.928, 5.928 and 5.928 Å.", "lab_check": "These surface energies and work functions haven't been checked against measurements.", "crystal_in_rev-vdW-DF2": {"space_group": "Fm-3m (225)", "cell_of_the_indices": {"a_Å": 5.928, "b_Å": 5.928, "c_Å": 5.928, "alpha": 90.0, "beta": 90.0, "gamma": 90.0}}, "Al-poor_and_rich_neighbours": {"rev-vdW-DF2": ["Pt2Al3", "Pt8Al21"], "r²SCAN+rVV10": ["Pt2Al3", "Pt8Al21"], "optB88-vdW": ["Pt2Al3", "Al"], "RPBE": ["Pt2Al3", "Pt8Al21"]}, "faces": [{"face": "(111), ending 1", "outer_planes_as_cut_with_their_depths_in_Å": "Al 0.0; Pt 0.9; Al 1.7; Al 3.4", "cell_in_Å²": 15.2, "surface_energy_in_J/m²": {"rev-vdW-DF2": 1.31, "r²SCAN+rVV10": 1.46, "optB88-vdW": 1.27, "RPBE": 1.07}, "work_function_in_eV": {"rev-vdW-DF2": 4.31, "r²SCAN+rVV10": 4.25, "optB88-vdW": 4.33, "RPBE": 4.01}, "largest_move_in_rev-vdW-DF2_in_Å": 0.24}, {"face": "(221), ending 2", "outer_planes_as_cut_with_their_depths_in_Å": "Al2 0.0; Pt 0.5; Al2 1.0; Pt 1.5", "cell_in_Å²": 52.7, "surface_energy_in_J/m²": {"rev-vdW-DF2": 1.39, "r²SCAN+rVV10": 1.51, "optB88-vdW": 1.36, "RPBE": 1.11}, "rev-vdW-DF2_at_the_Al-poor_and_rich_limits": [1.44, 1.33], "work_function_in_eV": {"rev-vdW-DF2": 4.29, "r²SCAN+rVV10": 4.21, "optB88-vdW": 4.3, "RPBE": 4.0}, "largest_move_in_rev-vdW-DF2_in_Å": 1.73, "doubt": "Its atoms moved far, so it's no longer the ending that was cut."}, {"face": "(331), ending 3", "outer_planes_as_cut_with_their_depths_in_Å": "Al 0.0; Al 0.7; Pt 1.0; Al 1.4", "cell_in_Å²": 38.3, "surface_energy_in_J/m²": {"rev-vdW-DF2": 1.42, "r²SCAN+rVV10": 1.54, "optB88-vdW": 1.39, "RPBE": 1.13}, "rev-vdW-DF2_at_the_Al-poor_and_rich_limits": [1.49, 1.34], "work_function_in_eV": {"rev-vdW-DF2": 4.28, "r²SCAN+rVV10": 4.21, "optB88-vdW": 4.28, "RPBE": 4.01}, "largest_move_in_rev-vdW-DF2_in_Å": 1.76, "doubt": "Its atoms moved far, so it's no longer the ending that was cut."}, {"face": "(110)", "outer_planes_as_cut_with_their_depths_in_Å": "Al2Pt 0.0; Al2Pt 2.1; Al2Pt 4.2; Al2Pt 6.3", "cell_in_Å²": 24.8, "surface_energy_in_J/m²": {"rev-vdW-DF2": 1.49, "r²SCAN+rVV10": 1.68, "optB88-vdW": 1.43, "RPBE": 1.22}, "work_function_in_eV": {"rev-vdW-DF2": 4.68, "r²SCAN+rVV10": 4.63, "optB88-vdW": 4.7, "RPBE": 4.4}, "largest_move_in_rev-vdW-DF2_in_Å": 0.1}, {"face": "(331), ending 1", "outer_planes_as_cut_with_their_depths_in_Å": "Al 0.0; Pt 0.3; Al 0.7; Al 1.4", "cell_in_Å²": 38.3, "surface_energy_in_J/m²": {"rev-vdW-DF2": 1.49, "r²SCAN+rVV10": 1.68, "optB88-vdW": 1.43, "RPBE": 1.22}, "work_function_in_eV": {"rev-vdW-DF2": 4.57, "r²SCAN+rVV10": 4.52, "optB88-vdW": 4.59, "RPBE": 4.29}, "largest_move_in_rev-vdW-DF2_in_Å": 0.24}, {"face": "(211)", "outer_planes_as_cut_with_their_depths_in_Å": "Al2Pt 0.0; Al2Pt 1.2; Al2Pt 2.4; Al2Pt 3.6", "cell_in_Å²": 43.0, "surface_energy_in_J/m²": {"rev-vdW-DF2": 1.51, "r²SCAN+rVV10": 1.66, "optB88-vdW": 1.49, "RPBE": 1.2}, "work_function_in_eV": {"rev-vdW-DF2": 4.47, "r²SCAN+rVV10": 4.39, "optB88-vdW": 4.48, "RPBE": 4.17}, "largest_move_in_rev-vdW-DF2_in_Å": 2.26, "doubt": "Its atoms moved far, so it's no longer the ending that was cut."}, {"face": "(311), ending 1", "outer_planes_as_cut_with_their_depths_in_Å": "Al 0.0; Pt 0.4; Al 0.9; Al 1.8", "cell_in_Å²": 29.1, "surface_energy_in_J/m²": {"rev-vdW-DF2": 1.56, "r²SCAN+rVV10": 1.71, "optB88-vdW": 1.55, "RPBE": 1.21}, "work_function_in_eV": {"rev-vdW-DF2": 4.46, "r²SCAN+rVV10": 4.37, "optB88-vdW": 4.47, "RPBE": 4.16}, "largest_move_in_rev-vdW-DF2_in_Å": 2.29, "doubt": "Its atoms moved far, so it's no longer the ending that was cut."}, {"face": "(311), ending 3", "outer_planes_as_cut_with_their_depths_in_Å": "Al 0.0; Al 0.9; Pt 1.3; Al 1.8", "cell_in_Å²": 29.1, "surface_energy_in_J/m²": {"rev-vdW-DF2": 1.56, "r²SCAN+rVV10": 1.71, "optB88-vdW": 1.51, "RPBE": 1.32}, "rev-vdW-DF2_at_the_Al-poor_and_rich_limits": [1.66, 1.46], "work_function_in_eV": {"rev-vdW-DF2": 4.22, "r²SCAN+rVV10": 4.16, "optB88-vdW": 4.23, "RPBE": 3.97}, "largest_move_in_rev-vdW-DF2_in_Å": 0.43}, {"face": "(210), ending 2", "outer_planes_as_cut_with_their_depths_in_Å": "Al2 0.0; Pt 0.7; Al2 1.3; Pt 2.0", "cell_in_Å²": 39.3, "surface_energy_in_J/m²": {"rev-vdW-DF2": 1.62, "r²SCAN+rVV10": 1.8, "optB88-vdW": 1.56, "RPBE": 1.38}, "rev-vdW-DF2_at_the_Al-poor_and_rich_limits": [1.69, 1.55], "work_function_in_eV": {"rev-vdW-DF2": 4.41, "r²SCAN+rVV10": 4.37, "optB88-vdW": 4.43, "RPBE": 4.17}, "largest_move_in_rev-vdW-DF2_in_Å": 0.17}, {"face": "(100), ending 2", "outer_planes_as_cut_with_their_depths_in_Å": "Al2 0.0; Pt 1.5; Al2 3.0; Pt 4.4", "cell_in_Å²": 17.6, "surface_energy_in_J/m²": {"rev-vdW-DF2": 1.65, "r²SCAN+rVV10": 1.76, "optB88-vdW": 1.61, "RPBE": 1.44}, "rev-vdW-DF2_at_the_Al-poor_and_rich_limits": [1.82, 1.48], "work_function_in_eV": {"rev-vdW-DF2": 4.13, "r²SCAN+rVV10": 4.05, "optB88-vdW": 4.14, "RPBE": 3.9}, "largest_move_in_rev-vdW-DF2_in_Å": 0.08}, {"face": "(221), ending 1", "outer_planes_as_cut_with_their_depths_in_Å": "Pt 0.0; Al2 0.5; Pt 1.0; Al2 1.5", "cell_in_Å²": 52.7, "surface_energy_in_J/m²": {"rev-vdW-DF2": 1.71, "r²SCAN+rVV10": 1.92, "optB88-vdW": 1.63, "RPBE": 1.4}, "rev-vdW-DF2_at_the_Al-poor_and_rich_limits": [1.65, 1.76], "work_function_in_eV": {"rev-vdW-DF2": 4.53, "r²SCAN+rVV10": 4.42, "optB88-vdW": 4.55, "RPBE": 4.21}, "largest_move_in_rev-vdW-DF2_in_Å": 0.39}, {"face": "(310)", "outer_planes_as_cut_with_their_depths_in_Å": "Al2Pt 0.0; Al2Pt 0.9; Al2Pt 1.9; Al2Pt 2.8", "cell_in_Å²": 55.6, "surface_energy_in_J/m²": {"rev-vdW-DF2": 1.8, "r²SCAN+rVV10": 2.02, "optB88-vdW": 1.73, "RPBE": 1.5}, "work_function_in_eV": {"rev-vdW-DF2": 4.44, "r²SCAN+rVV10": 4.34, "optB88-vdW": 4.46, "RPBE": 4.16}, "largest_move_in_rev-vdW-DF2_in_Å": 0.17}, {"face": "(331), ending 2", "outer_planes_as_cut_with_their_depths_in_Å": "Pt 0.0; Al 0.3; Al 1.0; Pt 1.4", "cell_in_Å²": 38.3, "surface_energy_in_J/m²": {"rev-vdW-DF2": 1.83, "r²SCAN+rVV10": 2.07, "optB88-vdW": 1.75, "RPBE": 1.5}, "rev-vdW-DF2_at_the_Al-poor_and_rich_limits": [1.76, 1.91], "work_function_in_eV": {"rev-vdW-DF2": 4.59, "r²SCAN+rVV10": 4.47, "optB88-vdW": 4.61, "RPBE": 4.26}, "largest_move_in_rev-vdW-DF2_in_Å": 0.38}, {"face": "(210), ending 1", "outer_planes_as_cut_with_their_depths_in_Å": "Pt 0.0; Al2 0.7; Pt 1.3; Al2 2.0", "cell_in_Å²": 39.3, "surface_energy_in_J/m²": {"rev-vdW-DF2": 1.85, "r²SCAN+rVV10": 2.1, "optB88-vdW": 1.77, "RPBE": 1.5}, "rev-vdW-DF2_at_the_Al-poor_and_rich_limits": [1.77, 1.92], "work_function_in_eV": {"rev-vdW-DF2": 4.53, "r²SCAN+rVV10": 4.39, "optB88-vdW": 4.56, "RPBE": 4.2}, "largest_move_in_rev-vdW-DF2_in_Å": 0.17}, {"face": "(311), ending 2", "outer_planes_as_cut_with_their_depths_in_Å": "Pt 0.0; Al 0.4; Al 1.3; Pt 1.8", "cell_in_Å²": 29.1, "surface_energy_in_J/m²": {"rev-vdW-DF2": 1.89, "r²SCAN+rVV10": 2.15, "optB88-vdW": 1.8, "RPBE": 1.52}, "rev-vdW-DF2_at_the_Al-poor_and_rich_limits": [1.79, 1.99], "work_function_in_eV": {"rev-vdW-DF2": 4.49, "r²SCAN+rVV10": 4.32, "optB88-vdW": 4.51, "RPBE": 4.13}, "largest_move_in_rev-vdW-DF2_in_Å": 0.22}, {"face": "(111), ending 3", "outer_planes_as_cut_with_their_depths_in_Å": "Al 0.0; Al 1.7; Pt 2.6; Al 3.4", "cell_in_Å²": 15.2, "surface_energy_in_J/m²": {"rev-vdW-DF2": 2.07, "r²SCAN+rVV10": 2.32, "optB88-vdW": 2.0, "RPBE": 1.92}, "rev-vdW-DF2_at_the_Al-poor_and_rich_limits": [2.26, 1.87], "work_function_in_eV": {"rev-vdW-DF2": 4.5, "r²SCAN+rVV10": 4.47, "optB88-vdW": 4.53, "RPBE": 4.3}, "largest_move_in_rev-vdW-DF2_in_Å": 0.08}, {"face": "(100), ending 1", "outer_planes_as_cut_with_their_depths_in_Å": "Pt 0.0; Al2 1.5; Pt 3.0; Al2 4.4", "cell_in_Å²": 17.6, "surface_energy_in_J/m²": {"rev-vdW-DF2": 2.08, "r²SCAN+rVV10": 2.37, "optB88-vdW": 1.98, "RPBE": 1.64}, "rev-vdW-DF2_at_the_Al-poor_and_rich_limits": [1.91, 2.24], "work_function_in_eV": {"rev-vdW-DF2": 4.67, "r²SCAN+rVV10": 4.43, "optB88-vdW": 4.7, "RPBE": 4.26}, "largest_move_in_rev-vdW-DF2_in_Å": 0.17}, {"face": "(111), ending 2", "outer_planes_as_cut_with_their_depths_in_Å": "Pt 0.0; Al 0.9; Al 2.6; Pt 3.4", "cell_in_Å²": 15.2, "surface_energy_in_J/m²": {"rev-vdW-DF2": 2.28, "r²SCAN+rVV10": 2.64, "optB88-vdW": 2.16, "RPBE": 1.86}, "rev-vdW-DF2_at_the_Al-poor_and_rich_limits": [2.09, 2.47], "work_function_in_eV": {"rev-vdW-DF2": 4.73, "r²SCAN+rVV10": 4.56, "optB88-vdW": 4.75, "RPBE": 4.36}, "largest_move_in_rev-vdW-DF2_in_Å": 0.21}], "lowest": {"rev-vdW-DF2": "(111), ending 1", "r²SCAN+rVV10": "(111), ending 1", "optB88-vdW": "(111), ending 1", "RPBE": "(111), ending 1"}, "lowest_slab_in_rev-vdW-DF2": {"cell": {"a_Å": 4.192, "b_Å": 4.192, "c_Å": 29.0, "alpha": 90.0, "beta": 90.0, "gamma": 120.0}, "fractional_positions": "Al 0.6668 0.3333 0.2152; Pt 0.0002 0.0000 0.2378; Al 0.3336 0.6667 0.2662; Al 0.0002 0.0000 0.3253; Pt 0.3335 0.6667 0.3540; Al 0.6668 0.3334 0.3842; Al 0.3333 0.6667 0.4429; Pt 0.6667 0.3333 0.4724; Al 0.0000 0.0000 0.5019; Al 0.6669 0.3336 0.5607; Pt 0.0003 0.0003 0.5909; Al 0.3337 0.6671 0.6196; Al 0.0005 0.0006 0.6787; Pt 0.3338 0.6673 0.7070; Al 0.6671 0.3339 0.7297"}, "run_times": ["rev-vdW-DF2 relaxation of a slab, 18 runs (13 to 42 atoms): 22 to 363 s each on 16 vCPUs (AMD EPYC, Intel Xeon).", "rev-vdW-DF2 single point, with a search for lower electronic states, 18 runs (13 to 42 atoms): 38 to 294 s each on 16 vCPUs (AMD EPYC, Intel Xeon).", "r²SCAN+rVV10 single point, with a search for lower electronic states, 18 runs (13 to 42 atoms): 66 to 625 s each on 16 vCPUs (AMD EPYC, Intel Xeon).", "optB88-vdW single point, with a search for lower electronic states, 18 runs (13 to 42 atoms): 9 to 75 s each on 16 vCPUs (AMD EPYC, Intel Xeon).", "RPBE single point, with a search for lower electronic states, 18 runs (13 to 42 atoms): 9 to 51 s each on 16 vCPUs (AMD EPYC, Intel Xeon)."]}